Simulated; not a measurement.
{"formula": "Ca2RuF8", "space_group": "C2/m", "property": "Bader charges", "method": {"name": "r²SCAN, with Bader's analysis of the density", "program": "our DFT code", "known_error": "In our tests on over 100 crystals, our DFT code's and VASP's mean charges of an element differed by 0.01 e in the median, and by about 0.3 e at most, in perchlorates, where our DFT code's match a calculation with all the electrons."}, "notes": ["Sites are numbered by element in the order of the structure's list, and are given only where an element's atoms differ by 0.05 e or more.", "A Bader charge is not an oxidation state: in a salt it's usually smaller, and in an alloy it also counts how the atoms share the space.", "Our own script averages the atoms' charges, and gives any maximum of the density on a bond between two like atoms of a non-metal or metalloid to those atoms.", "The remaining notes are on the crystal's structure and ground state.", "r²SCAN can choose the wrong magnetic order, or give one to a crystal that really has none."], "caution": "The crystal's structure or ground state is in some doubt; see the notes after the results.", "structure": {"cell": {"a": 9.609, "b": 7.253, "c": 4.519, "beta": 109.64}, "sites": [["Ca", "4i", 0.3435, 0, 0.6399], ["Ru", "2a", 0, 0, 0], ["F", "4i", 0.1213, 0, 0.7551], ["F", "4i", 0.4095, 0, 0.1909], ["F", "8j", 0.1356, 0.182, 0.2662]], "relaxed_in": "r²SCAN", "starting_structure": "a guess, made by putting other elements into another crystal's structure, and relaxing or resizing it with learned potentials"}, "values": {"mean_charges_e": {"Ca": 1.71, "Ru": 2.23, "F": -0.71}, "charges_of_unlike_sites_e": {"F1": -0.61, "F2": -0.84, "F3": -0.69}, "mean_basin_volumes_Å3": {"Ca": 11.4, "Ru": 10.5, "F": 14.4}}, "ground_state": {"method": "r²SCAN", "program": "our DFT code", "energy_above_hull_meV_per_atom": 0, "magnetic_order": "antiferromagnetic"}, "notes_on_the_results": {"notes": ["The remaining notes are on the crystal's structure and ground state.", "Without a U, the gap in r²SCAN of a compound with moments on an open d shell can be several times too narrow.", "The ground state leaves out spin–orbit coupling, which is strong on Ru, and can change or remove the moments, and with them the order and any gap."]}, "run_times": {"this_property": ["Our DFT code, r²SCAN single point with Bader charges (22 atoms, 128 k-points, spin-polarised): 22 s on 16 vCPUs (AMD EPYC)."]}}